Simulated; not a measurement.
{"property": "segregation of a dopant, solute or vacancy to a planar fault", "host": "NiAl", "host_structure": "B2", "fault": "antiphase boundary on (1 1 0), with a shift of 1/2[1 -1 1]", "guest": "Nb on a site of Ni", "series": ["Guests on sites of Ni at the antiphase boundary on (1 1 0), with a shift of 1/2[1 -1 1] in B2 NiAl"], "definition": "A segregation energy is that of the cell with the guest at a site, less that with it at the reference, 11.2 Å from the fault's middle. A negative one means that the fault binds the guest. As the clean fault relaxed, its two sides moved 0.8 Å sideways from the ideal structure's.", "method": "r²SCAN, with plane waves and PAW, in a fixed periodic cell of 144 sites, in which the faults lie 24 Å apart and the guest 8.1 Å from its images. The learned potential PET-MAD, which knows no charge, relaxed 15 starts, with the guest or its neighbours pushed off each site. r²SCAN relaxed every atom, from each ideal site, keeping each start's symmetry. The plane waves faded out smoothly about a cutoff of 480 eV, with Gaussian smearing of 0.2 eV, and energies are taken to zero width. It was relaxed on 3×3×1 k-points, and its energy is on 9×8×2. The DFT code's search for lower electronic states ran on each final structure, on the coarser mesh, and included magnetic ones. PBEsol and RPBE repeated the main sites as single points on r²SCAN's structures, at 360 and 360 eV. The structures were scaled by 0.999 for PBEsol and 1.018 for RPBE, which brings the pure host to that functional's own volume. There is no spin–orbit coupling, and no vibration or temperature. Neighbours are listed out to 3.03 Å, or to 1.22 times the nearest one's distance if that is more.", "known_errors": "These segregation energies haven't been checked against measurements. Wider or longer cells, or denser k-meshes, moved the energies of ten substitutional solutes in nonmagnetic elemental metals by 0.005 eV (5%) on average, and at most by 0.02. Larger cells weren't tried in compounds. A search with three times the starts and no symmetry changed one of 13 cases drawn at random, none of them an interstitial, by over 0.01 eV. That was Ni in TiN, by 0.06, which can leave its site in several directions. A metal's expansion is an estimate, corrected by the finer mesh's stress and a guessed stiffness, and can differ by 0.05 Å from its relaxed structure's.", "segregation_energy_on_the_site_nearest_the_fault's_middle_eV": {"r2SCAN": -0.594, "PBEsol": -0.537, "RPBE": -0.449}, "agreement": "The methods agree on the sign. They span 0.145, or 28% of their mean size.", "sites": [{"height_ang": -1.04, "segregation_energy_eV": {"r2SCAN": -0.594, "PBEsol": -0.537, "RPBE": -0.449}, "r2SCAN": {"without_the_guest": {"neighbours_ang": "2 Al at 2.468, 2 Al at 2.477, 2 Al at 2.484, 1 Al at 2.497, 2 Ni at 2.673, 4 Ni at 2.864", "bader_charge_e": -1.8}, "neighbours_ang": "1 Ni at 2.566, 1 Ni at 2.573, 2 Al at 2.579, 1 Al at 2.638, 2 Al at 2.668, 2 Al at 2.687, 2 Ni at 2.869, 1 Ni at 2.873, 1 Ni at 3.062", "move_off_the_site_ang": 0.22, "segregation_on_the_coarser_mesh_eV": -0.539}}, {"height_ang": -3.07, "segregation_energy_eV": {"r2SCAN": 0.143, "PBEsol": 0.139, "RPBE": 0.132}, "r2SCAN": {"without_the_guest": {"neighbours_ang": "2 Al at 2.449, 6 Al at 2.480, 1 Ni at 2.835, 4 Ni at 2.864, 1 Ni at 2.874", "bader_charge_e": -2.0}, "neighbours_ang": "4 Al at 2.584, 2 Al at 2.601, 2 Al at 2.607, 1 Ni at 2.742, 1 Ni at 2.890, 2 Ni at 2.903, 1 Ni at 2.918, 1 Ni at 2.952", "move_off_the_site_ang": 0.09, "bader_charge_e": -1.21, "segregation_on_the_coarser_mesh_eV": 0.185}}, {"height_ang": -5.08, "segregation_energy_eV": {"r2SCAN": -0.041}, "r2SCAN": {"without_the_guest": {"neighbours_ang": "2 Al at 2.476, 6 Al at 2.484, 1 Ni at 2.835, 2 Ni at 2.864, 3 Ni at 2.874", "bader_charge_e": -1.92}, "neighbours_ang": "4 Al at 2.592, 2 Al at 2.604, 2 Al at 2.616, 1 Ni at 2.826, 1 Ni at 2.879, 1 Ni at 2.893, 1 Ni at 2.898, 1 Ni at 2.905, 1 Ni at 2.910", "move_off_the_site_ang": 0.03, "bader_charge_e": -1.19, "segregation_on_the_coarser_mesh_eV": -0.012}}, {"height_ang": -9.14, "segregation_energy_eV": {"r2SCAN": 0.002}, "r2SCAN": {"without_the_guest": {"neighbours_ang": "8 Al at 2.481, 1 Ni at 2.856, 5 Ni at 2.864", "bader_charge_e": -1.93}, "neighbours_ang": "4 Al at 2.590, 2 Al at 2.603, 2 Al at 2.609, 1 Ni at 2.868, 1 Ni at 2.874, 1 Ni at 2.887, 3 Ni at 2.899", "move_off_the_site_ang": 0.01, "bader_charge_e": -1.22, "segregation_on_the_coarser_mesh_eV": 0.009}}, {"height_ang": -11.16, "role": "the reference", "stands_at_eV": 0.0, "r2SCAN": {"without_the_guest": {"neighbours_ang": "8 Al at 2.480, 6 Ni at 2.864", "bader_charge_e": -1.94}, "neighbours_ang": "4 Al at 2.590, 4 Al at 2.604, 2 Ni at 2.880, 2 Ni at 2.889, 2 Ni at 2.901", "move_off_the_site_ang": 0.01, "bader_charge_e": -1.24}}], "relaxation_volume_at_the_reference_from_the_cell's_pressure_r2SCAN_ang3": 12.1, "clean_fault_r2SCAN": {"energy_mJ_per_m2": 550, "expansion_along_the_normal_ang": 0.09, "volume_for_each_site_ang3": 11.79}, "perfect_crystal_r2SCAN": {"space_group": "Pm-3m (221)", "unstrained_cell_to_which_the_indices_refer": {"a_ang": 2.864, "b_ang": 2.864, "c_ang": 2.864, "alpha": 90.0, "beta": 90.0, "gamma": 90.0}, "bulk_modulus_at_fixed_shape_and_sites_GPa": 176}, "structures_r2SCAN": {"about": "The atoms are those nearest the guest, in Å from it, with z along the fault's normal.", "cell_ang": [[0.0, 8.1, 0.0], [-8.592, 0.0, 0.0], [-1.432, -2.842, 24.389]], "at_a_height_of_-1.04_ang": ["Nb 0.000 0.000 0.000", "Ni -1.462 -0.620 2.015", "Ni 1.474 -0.619 2.017", "Al -1.571 -2.034 -0.206", "Al 1.575 -2.032 -0.205", "Al 0.007 1.556 2.130", "Al -1.436 2.241 -0.184", "Al 1.440 2.240 -0.182", "Al 1.475 0.144 -2.242", "Al -1.471 0.143 -2.244", "Ni -2.860 0.126 -0.156", "Ni 2.864 0.126 -0.152", "Ni 0.002 -1.895 -2.159", "Ni 0.003 2.148 -2.182", "Al 0.006 -2.580 1.994", "Al -2.819 1.419 2.014", "Al 2.831 1.421 2.017", "Ni 0.004 -3.874 -0.168", "Al 0.005 -0.569 4.000", "Ni -2.885 -1.897 -2.227", "Ni 2.890 -1.896 -2.226", "Ni -2.879 2.174 -2.193", "Ni 2.880 2.173 -2.192", "Ni 0.002 0.166 -4.237", "Ni -1.456 3.528 1.985", "Ni 1.466 3.530 1.985", "Al -2.905 -2.629 2.045", "Al 2.916 -2.629 2.044", "Ni -1.444 1.467 4.054", "Ni 1.453 1.467 4.055"], "at_the_reference": ["Nb 0.000 0.000 0.000", "Al 1.501 -2.109 0.010", "Al -1.500 -2.110 0.009", "Al 1.502 2.112 0.010", "Al -1.499 2.113 0.009", "Al 1.497 0.005 -2.129", "Al -1.496 0.005 -2.131", "Al -1.490 0.002 2.138", "Al 1.492 0.004 2.138", "Ni 0.000 -2.027 -2.043", "Ni 0.001 2.033 -2.041", "Ni 0.002 -2.028 2.058", "Ni 0.000 2.030 2.057", "Ni -2.901 0.002 0.009", "Ni 2.902 0.002 0.010", "Ni 0.001 -4.049 0.009", "Ni 2.883 -2.033 -2.052", "Ni -2.881 -2.033 -2.052", "Ni 2.884 2.041 -2.054", "Ni -2.884 2.042 -2.053", "Ni -2.881 -2.036 2.070", "Ni -2.882 2.037 2.068", "Ni 2.885 -2.037 2.069", "Ni 2.885 2.038 2.068", "Ni 0.002 0.008 -4.108", "Ni 0.000 0.011 4.117"]}, "run_times": ["r²SCAN relaxation of the perfect crystal, in the DFT code (2 atoms): 16 s on 8 vCPUs (AMD EPYC).", "a search of a boundary's structures on the learned potential PET-MAD (24 atoms): 40 s on 16 vCPUs (AMD EPYC).", "r²SCAN relaxation of a fault, with single points of it and of the perfect crystal, in the DFT code (24 atoms): 543 s on 16 vCPUs (AMD EPYC).", "a search of a guest's sites and forms on the learned potential PET-MAD (144 atoms): 64 s on 16 vCPUs (AMD EPYC).", "r²SCAN runs of the wide cell without a guest, in the DFT code, 2 runs (144 atoms): 372 to 497 s each on 16 vCPUs (AMD EPYC).", "r²SCAN relaxation and single point of a guest at one site, in the DFT code, 5 runs (144 atoms): 1,038 to 1,199 s each on 32 vCPUs (AMD EPYC).", "PBEsol search for the perfect crystal's volume, in the DFT code (2 atoms): 5 s on 8 vCPUs (AMD EPYC).", "PBEsol single points on r²SCAN's structures, in the DFT code, 3 runs (144 atoms): 656 to 727 s each on 16 vCPUs (AMD EPYC).", "RPBE search for the perfect crystal's volume, in the DFT code (2 atoms): 7 s on 8 vCPUs (AMD EPYC).", "RPBE single points on r²SCAN's structures, in the DFT code, 3 runs (144 atoms): 812 to 906 s each on 16 vCPUs (AMD EPYC)."]}